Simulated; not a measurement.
{"formula": "TlIn2Br3", "space_group": "P2_1/m", "property": "effective masses", "method": {"name": "r²SCAN+rVV10 without spin–orbit coupling or phonons, as the bare bands' conductivity masses, averaged over each edge's carriers at 300 K", "program": "The DFT code and BoltzTraP2 26.3.1", "known_error": "In our tests against HSE06 with spin–orbit coupling, r²SCAN's mean masses were 8% off for the electrons of 12 semiconductors and 13% off for the holes of nine, which were mostly too light."}, "notes": ["A carrier's mass is the harmonic mean over directions.", "The distance to the next band is the least at one k-point, among the states within 0.1 eV of the edge.", "Spin–orbit coupling on its heavy atoms can change the masses markedly.", "Coordinates of k are in the reciprocal axes of the conventional cell.", "The remaining notes are on the crystal's structure and ground state.", "Without spin–orbit coupling, the gap in r²SCAN+rVV10 of a halide of Tl or Pb is typically about 10% too narrow."], "caution": "The crystal's structure or ground state is in some doubt; see the notes after the results.", "structure": {"cell": {"a": 6.526, "b": 4.566, "c": 12.903, "beta": 96.76}, "sites": [["Tl", "2e", 0.0976, 0.25, 0.2044], ["In", "2e", 0.2937, 0.25, 0.87], ["In", "2e", 0.325, 0.25, 0.5375], ["Br", "2e", 0.5776, 0.25, 0.2824], ["Br", "2e", 0.7262, 0.25, 0.953], ["Br", "2e", 0.9104, 0.25, 0.6133]], "relaxed_in": "r²SCAN+rVV10", "starting_structure": "a guess, made by putting other elements into another crystal's structure, and relaxing or resizing it with learned potentials"}, "values": {"electron_mass_mₑ": 0.33, "electron_masses_by_direction_mₑ": {"at 2° from c": 0.3, "along b": 0.32, "at 2° from the normal to the bc plane": 0.39}, "electron_density_of_states_mass_mₑ": 0.52, "effective_density_of_conduction_states_at_300_K_per_cm3": 9.4e+18, "conduction_bottom_at": "near k = (0.5, 0.46, 0)", "distance_to_the_next_conduction_band_eV": 0.0, "hole_mass_mₑ": 0.85, "hole_masses_by_direction_mₑ": {"along b": 0.4, "at 5° from c": 1.1, "at 5° from the normal to the bc plane": 6.8}, "hole_density_of_states_mass_mₑ": 1.7, "effective_density_of_valence_states_at_300_K_per_cm3": 5.7e+19, "valence_top_at": "zone-boundary point k = (0, 0, 0.5)", "distance_to_the_next_valence_band_eV": 0.04}, "ground_state": {"method": "r²SCAN+rVV10", "program": "dft", "energy_above_hull_meV_per_atom": 7, "magnetic_order": "none"}, "notes_on_the_results": {"notes": ["The remaining notes are on the crystal's structure and ground state.", "Learned potentials relaxed some other structures of this formula and put them higher, and DFT didn't calculate them, so one may still be lower."]}, "run_times": {"this_property": ["r²SCAN+rVV10 single point with band energies, 6 runs (12 atoms, 24 k-points): from 6 s (bands at 46 k-points) to 40 s (bands at 320 k-points) on 16 vCPUs, summing to 2.1 min.", "r²SCAN+rVV10 single point with band energies (12 atoms, 24 k-points, bands at 1 k-point): 8 s on 4 vCPUs (Intel Xeon).", "BoltzTraP2, band interpolation and Boltzmann transport (12 atoms, 5 bands, 799 irreducible k-points): 21 s on 4 vCPUs (Intel Xeon).", "Together these used 36 vCPU-minutes."]}}